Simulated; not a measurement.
{"formula": "Ti2RhIr", "space_group": "Cmcm", "property": "plasma frequency and Fermi velocity", "method": {"name": "r²SCAN", "program": "The DFT code and BoltzTraP2 26.3.1", "known_error": "In our tests on 28 metals, its plasma frequencies missed the measured ones by 13% in the median and were mostly too high, most of all in the magnets Fe and FeSn, at 1.7 and 2.6 times the measured."}, "notes": ["BoltzTraP2 interpolated the bands from 5313 irreducible k-points. The sums over the Fermi surface are at 300 K, without spin–orbit coupling. The plasma frequency is Drude's, unscreened. All electrons are taken to have one mean free path λ, which isn't calculated. Correlations that make electrons heavier are left out."], "structure": {"cell": {"a": 3.034, "b": 18.934, "c": 4.246}, "sites": [["Ti", "4c", 0, 0.0594, 0.25], ["Ti", "4c", 0, 0.8024, 0.25], ["Rh", "4c", 0, 0.4436, 0.25], ["Ir", "4c", 0, 0.6681, 0.25]], "relaxed_in": "r²SCAN", "starting_structure": "a guess, made by putting other elements into another crystal's structure, and relaxing or resizing it with learned potentials"}, "values": {"plasma_frequency_eV": 2.35, "rms_fermi_velocity_1e5_m_per_s": 2.74, "resistivity_times_mean_free_path_1e-16_ohm_m2": 26.8, "lowest_plasma_frequency_eV": 1.34, "highest_plasma_frequency_eV": 3.07, "resistivity_times_mean_free_path_along_best_axis_1e-16_ohm_m2": 15.3, "resistivity_times_mean_free_path_along_worst_axis_1e-16_ohm_m2": 80.3}, "ground_state": {"method": "r²SCAN", "program": "dft", "energy_above_hull_meV_per_atom": 0, "magnetic_order": "none"}, "notes_on_the_results": {"notes": ["The plasma frequency is 3.07 eV along a, 2.33 along c and 1.34 along b, with a root mean square of 2.35. On their own k-mesh, these sums have 0.43 states per eV and atom at the Fermi level.", "The resistivity times λ is 15.3 × 10⁻¹⁶ Ω m² along a, 29.2 along c and 80.3 along b, with a harmonic mean of 26.8."]}, "run_times": {"this_property": ["r²SCAN single point with band energies (8 atoms, 450 k-points, bands at 125 k-points): 35 s on 4 vCPUs (Intel Xeon).", "r²SCAN single point with band energies, 12 runs (8 atoms, 450 k-points): from 8 s (bands at 320 k-points) to 24 s (bands at 978 k-points) on 16 vCPUs, summing to 3.2 min.", "BoltzTraP2, band interpolation and Boltzmann transport, 4 runs (8 atoms, 8 bands): from 3 s (125 irreducible k-points) to 19 s (1,955 irreducible k-points) on 4 vCPUs (Intel Xeon), summing to 33 s.", "BoltzTraP2, band interpolation and Boltzmann transport (8 atoms, 8 bands, 5,313 irreducible k-points): 2.7 min on 32 vCPUs (AMD EPYC).", "Together these used 2.3 vCPU-hours."]}}